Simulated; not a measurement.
{"material": "Pnma LaYO₃(110) on P-3m1 CaMg₂N₂(0001)", "family": "junctions of semiconductors and insulators", "design": {"substrate": "CaMg2N2", "film": "LaYO3", "fit": 1}, "method": "One abrupt interface between two stoichiometric slabs in vacuum, at 0 K, with the film strained to the substrate. Indices are on the axes of each space group's standard setting. Each crystal was relaxed beforehand in r²SCAN+rVV10 in VASP. The learned potential PET-MAD ranked its faces and endings, and with D3 chose the arrangement, and but for magnetic metals and some other magnets set the film's thinning and inner displacements and each slab's far face, which DFT holds as they are. r²SCAN+rVV10 in our DFT code (PAW, 480 eV, dipole correction) relaxed up to 6 Å on each side of the interface, and the same atoms of each slab alone, for up to three pairs of endings. The values are those of the pair with the highest work of separation less the cost of its two cuts, which is the potential's less what the bare slabs gain in DFT. Band edges are those of the unstrained bulk crystals in HSE06, plus any spin–orbit shift from r²SCAN in VASP, lined up by the atoms' potentials in each slab's middle, and followed to the interface along any field there.", "check_against_measurements": {"summary": "The valence offsets were compared with published measurements on 103 pairs, whatever face was measured, and the conduction offsets on 40, many of them derived from measured gaps. They were 0.91 and 0.93 eV off (root mean square). Half of the valence offsets were within 0.38 eV, but 19 missed by over 1 eV, and the worst by 3.9 eV. Sorted afterwards, those with a face that is said to be made neutral by a partly filled plane, or with a warning of a field, did no better than predicting no change, and those with a gap of over 6 eV were about 1.2 eV off. The work and the dipole are unchecked. About a fifth of the library was added after this comparison: most of its magnets, ordered alloys and semimetals, every crystal of over 24 atoms, and those with Pr, Nd or a noble gas.", "properties": {"valence offset": {"bar": "missed, with a mean error in a change of 0.92 eV, against a bar of 0.35 and 1.76 for predicting no change", "least_change_taken_as_resolved": "0.95 eV"}, "conduction offset": {"bar": "missed, with a mean error in a change of 0.70 eV, against a bar of 0.35 and 1.42 for predicting no change", "least_change_taken_as_resolved": "0.95 eV"}}}, "known_limit": "An outer plane is only partly filled on LaYO₃(110) (which keeps O₂ of a plane of LaO₃). Such a face's bare levels may be far from a real surface's, and so may the line-up where the crystals hardly bond. The comparison with measurements didn't count these among its partly filled polar planes.", "warnings": ["Nothing tests whether the two crystals would react, or whether this interface could be grown. Other faces, endings or oxygen contents can give very different values."], "substrate": {"formula": "CaMg2N2", "space_group": "P-3m1", "lattice_lengths_A": [3.523, 3.523, 6.041], "face": "(0001)", "cells_in_the_ending": 1, "outer_planes_before_relaxing": "Mg, N at 0.6 Å, Ca at 2.2 Å", "hse06_gap_eV": 3.31, "r2scan_rvv10_gap_without_spin_orbit_coupling_eV": 2.78, "spin_orbit_coupling_included": false, "bare_ionisation_energy_eV": 3.78, "bare_electron_affinity_eV": 0.47}, "film": {"formula": "LaYO3", "space_group": "Pnma", "lattice_lengths_A": [6.075, 8.487, 5.868], "face": "(110)", "cells_in_the_ending": 1, "outer_planes_before_relaxing": "La, O₂ at 0.4 Å, O at 0.9 Å, Y₂ at 1.5 Å", "note": "The lattice lengths are the unstrained crystal's, and the bare levels the strained film's.", "hse06_gap_eV": 6.36, "r2scan_rvv10_gap_without_spin_orbit_coupling_eV": 4.99, "spin_orbit_coupling_included": true, "bare_ionisation_energy_eV": 5.36, "bare_electron_affinity_eV": -0.99}, "fit": "1 cell of LaYO₃(110) on 6 of CaMg₂N₂(0001), with [001] along [1-100], in 64.5 Å² and 170 atoms; the film is strained by +4.0% and +1.3% in the plane and −1.8% along its normal", "values": {"valence_offset_eV": -2.02, "conduction_offset_eV": 1.03, "work_of_separation_J_per_m2": 1.09, "shortest_distance_across_A": 1.94, "interface_dipole_eV": -0.44, "alignment": "straddling (type I), with the lower conduction edge in CaMg₂N₂ and the higher valence edge in CaMg₂N₂"}, "standard_errors": {}, "definitions": {"valence_offset_eV": "The film's valence edge less the substrate's.", "conduction_offset_eV": "The film's conduction edge less the substrate's.", "work_of_separation_J_per_m2": "The energy to part the interface into two relaxed slabs, with the film still strained.", "shortest_distance_across_A": "The shortest distance between an atom of the substrate and one of the film.", "interface_dipole_eV": "How far joining raises the film's levels against the substrate's, from where a common vacuum level puts them."}, "search": ["the learned potential PET-MAD, with D3's dispersion, relaxed 32 placings, and has a work of separation of 1.23 J/m² for this one", "CaMg₂N₂ ends, before relaxing and in one cell of its face, in Mg, N at 0.6 Å, Ca at 2.2 Å", "LaYO₃ ends, before relaxing and in one cell of its face, in La, O₂ at 0.4 Å, O at 0.9 Å, Y₂ at 1.5 Å"], "other_endings": [], "bonding": "shortest distance across 1.94 Å (O–Mg, the film's atom first); contacts within 1.17 times their covalent radii and 0.7 Å of both atoms' shortest: O–Mg 4.7 per nm² at 1.94–2.10 Å, Y–N 1.6 per nm² at 2.43 Å, La–N 1.6 per nm² at 2.55 Å, La–Mg 1.6 per nm² at 3.11 Å, Y–Mg 1.6 per nm² at 3.73 Å", "structure": {"cell_A": [[0.0, 6.102, 0.0], [-10.569, 0.0, 0.0], [0.0, 0.0, 50.4]], "symbols": "Mg N Ca N Mg Mg N Ca N Mg Mg N Ca N Mg Mg N Ca N Mg Mg N Ca N Mg Mg N Ca N Mg Mg N Ca N Mg Mg N Ca N Mg Mg N Ca N Mg Mg N Ca N Mg Mg N Ca N Mg Mg N Ca N Mg Mg N Ca N Mg Mg N Ca N Mg Mg N Ca N Mg Mg N Ca N Mg Mg N Ca N Mg Mg N Ca N Mg La O O O Y Y O O La O O La O O Y Y O O La O O La O O Y Y O O La O O La O O Y Y O O La O O La O O Y Y O O La O O La O O Y Y O O La O O La O O Y Y O O La O O La O O Y Y O O O La", "substrate_atoms": 90, "positions_from_the_learned_potential_A": [[-5.28, 1.02, 6.5], [-7.05, 2.04, 7.09], [-7.04, 0.0, 8.69], [-5.28, 1.02, 10.32], [-7.05, 2.03, 10.86], [-5.28, 1.02, 12.55], [-7.05, 2.03, 13.11], [-7.05, -0.0, 14.73], [-5.28, 1.02, 16.35], [-7.05, 2.03, 16.9], [-5.3, 1.01, 18.57], [-7.02, 2.04, 19.13], [-7.07, 6.03, 20.79], [-5.31, 0.99, 22.55], [-7.18, 2.05, 22.75], [-7.05, 4.07, 6.5], [-8.81, 5.09, 7.09], [-8.8, 3.06, 8.69], [-7.05, 4.07, 10.32], [-8.81, 5.09, 10.86], [-7.05, 4.07, 12.55], [-8.81, 5.09, 13.11], [-8.81, 3.05, 14.73], [-7.05, 4.07, 16.35], [-8.81, 5.09, 16.9], [-7.05, 4.06, 18.6], [-8.81, 5.1, 19.13], [-8.86, 3.12, 20.77], [-7.1, 4.05, 22.31], [-8.8, 5.31, 23.18], [-1.76, 1.02, 6.5], [-3.52, 2.04, 7.09], [-3.52, 0.0, 8.69], [-1.76, 1.02, 10.32], [-3.52, 2.03, 10.86], [-1.76, 1.02, 12.55], [-3.52, 2.03, 13.11], [-3.52, -0.0, 14.73], [-1.76, 1.02, 16.35], [-3.52, 2.03, 16.9], [-1.77, 1.01, 18.62], [-3.53, 2.02, 19.16], [-3.66, 6.04, 20.79], [-1.65, 0.96, 23.37], [-3.41, 2.18, 23.14], [-3.52, 4.07, 6.5], [-5.28, 5.09, 7.09], [-5.28, 3.06, 8.69], [-3.52, 4.07, 10.32], [-5.28, 5.09, 10.86], [-3.52, 4.07, 12.55], [-5.28, 5.09, 13.11], [-5.28, 3.05, 14.73], [-3.52, 4.07, 16.35], [-5.28, 5.09, 16.9], [-3.53, 4.07, 18.59], [-5.28, 5.08, 19.15], [-5.24, 3.0, 20.71], [-3.45, 4.05, 22.16], [-5.26, 4.72, 23.04], [-8.81, 1.02, 6.5], [-10.57, 2.04, 7.09], [-10.56, 0.0, 8.69], [-8.81, 1.02, 10.32], [-10.57, 2.03, 10.86], [-8.81, 1.02, 12.55], [-0.0, 2.03, 13.11], [0.0, 0.0, 14.73], [-8.81, 1.02, 16.35], [-0.0, 2.03, 16.9], [-8.79, 1.04, 18.61], [-0.02, 2.04, 19.13], [-10.46, 6.08, 20.76], [-8.86, 1.06, 22.13], [-10.47, 2.09, 23.05], [-10.57, 4.07, 6.5], [-1.76, 5.09, 7.09], [-1.75, 3.06, 8.69], [-10.57, 4.07, 10.32], [-1.76, 5.09, 10.86], [-0.0, 4.07, 12.55], [-1.76, 5.09, 13.11], [-1.76, 3.05, 14.73], [-0.0, 4.07, 16.35], [-1.76, 5.09, 16.9], [-10.56, 4.07, 18.56], [-1.76, 5.08, 19.15], [-1.73, 3.18, 20.7], [-10.56, 4.09, 22.34], [-1.71, 5.0, 23.04], [-6.91, 3.97, 43.9], [-8.93, 5.0, 43.64], [-7.24, 1.8, 43.52], [-4.72, 3.19, 43.25], [-5.28, 1.17, 42.59], [-10.53, 4.06, 42.55], [-6.49, 5.3, 42.07], [-3.49, 0.19, 41.73], [-8.57, 0.71, 41.84], [-1.61, 3.03, 41.45], [-0.2, 5.79, 41.36], [-3.78, 4.06, 41.31], [-9.1, 3.14, 41.25], [-5.99, 2.1, 40.81], [-7.16, 3.98, 40.21], [-1.84, 1.01, 40.42], [-8.28, 5.84, 39.7], [-5.2, 4.76, 39.35], [-0.06, 4.07, 39.26], [-3.4, 2.09, 39.1], [-2.1, 5.23, 39.03], [-5.48, 0.99, 38.83], [-0.34, 1.73, 38.78], [-7.73, 2.78, 38.47], [-8.93, 0.94, 37.87], [-3.64, 3.99, 37.88], [-10.12, 5.19, 37.28], [-6.97, 0.14, 36.96], [-1.75, 0.86, 36.88], [-5.22, 2.83, 36.7], [-3.86, 5.86, 36.61], [-7.31, 3.91, 36.44], [-2.11, 3.2, 36.36], [-9.54, 2.13, 36.05], [-0.15, 3.99, 35.45], [-5.43, 0.94, 35.45], [-1.33, 5.85, 34.85], [-8.75, 4.78, 34.54], [-3.55, 4.07, 34.46], [-7.01, 2.11, 34.28], [-5.65, 5.15, 34.2], [-9.12, 1.02, 34.02], [-3.9, 1.73, 33.94], [-0.74, 2.78, 33.62], [-1.94, 0.94, 33.02], [-7.22, 3.99, 33.03], [-3.13, 5.19, 32.43], [-10.55, 0.14, 32.11], [-5.33, 0.86, 32.03], [-8.8, 2.83, 31.85], [-7.44, 5.86, 31.76], [-0.33, 3.91, 31.59], [-5.7, 3.2, 31.51], [-2.55, 2.13, 31.2], [-3.73, 3.99, 30.6], [-9.01, 0.94, 30.6], [-5.0, 5.75, 30.01], [-1.79, 4.81, 29.63], [-7.18, 4.07, 29.64], [-10.56, 2.22, 29.48], [-9.23, 5.17, 29.33], [-2.01, 1.09, 29.13], [-7.47, 1.74, 29.18], [-4.3, 2.71, 28.84], [-5.55, 0.96, 28.35], [-0.24, 4.07, 28.04], [-6.77, 5.29, 27.56], [-3.73, 0.2, 26.91], [-8.86, 0.93, 27.15], [-1.83, 2.78, 27.14], [-0.53, 0.02, 27.07], [-3.98, 3.85, 26.79], [-9.23, 3.15, 26.67], [-6.34, 2.27, 26.61], [-7.4, 4.09, 25.86], [-1.97, 1.11, 25.72], [-8.17, 6.0, 25.05], [-5.38, 4.64, 24.99], [-3.7, 2.31, 25.05], [-5.5, 0.81, 25.07]], "relaxed_positions_A": [[-5.28, 1.02, 6.5], [-7.05, 2.04, 7.09], [-7.04, 0.0, 8.69], [-5.28, 1.02, 10.32], [-7.05, 2.03, 10.86], [-5.28, 1.02, 12.55], [-7.05, 2.03, 13.11], [-7.05, 0.0, 14.73], [-5.28, 1.02, 16.35], [-7.05, 2.03, 16.9], [-5.3, 1.0, 18.59], [-7.02, 2.04, 19.14], [-7.06, 6.02, 20.82], [-5.32, 1.0, 22.53], [-7.19, 2.05, 22.76], [-7.05, 4.07, 6.5], [-8.81, 5.09, 7.09], [-8.8, 3.06, 8.69], [-7.05, 4.07, 10.32], [-8.81, 5.09, 10.86], [-7.05, 4.07, 12.55], [-8.81, 5.09, 13.11], [-8.81, 3.05, 14.73], [-7.05, 4.07, 16.35], [-8.81, 5.09, 16.9], [-7.05, 4.06, 18.6], [-8.81, 5.09, 19.14], [-8.87, 3.12, 20.78], [-7.11, 4.04, 22.32], [-8.8, 5.31, 23.19], [-1.76, 1.02, 6.5], [-3.52, 2.04, 7.09], [-3.52, 0.0, 8.69], [-1.76, 1.02, 10.32], [-3.52, 2.03, 10.86], [-1.76, 1.02, 12.55], [-3.52, 2.03, 13.11], [-3.52, 0.0, 14.73], [-1.76, 1.02, 16.35], [-3.52, 2.03, 16.9], [-1.77, 1.01, 18.62], [-3.53, 2.02, 19.18], [-3.66, 6.05, 20.83], [-1.65, 0.96, 23.33], [-3.42, 2.19, 23.14], [-3.52, 4.07, 6.5], [-5.28, 5.09, 7.09], [-5.28, 3.06, 8.69], [-3.52, 4.07, 10.32], [-5.28, 5.09, 10.86], [-3.52, 4.07, 12.55], [-5.28, 5.09, 13.11], [-5.28, 3.05, 14.73], [-3.52, 4.07, 16.35], [-5.28, 5.09, 16.9], [-3.53, 4.07, 18.6], [-5.28, 5.08, 19.17], [-5.25, 2.99, 20.73], [-3.45, 4.06, 22.17], [-5.27, 4.71, 23.05], [-8.81, 1.02, 6.5], [-10.57, 2.04, 7.09], [-10.56, 0.0, 8.69], [-8.81, 1.02, 10.32], [-10.57, 2.03, 10.86], [-8.81, 1.02, 12.55], [0.0, 2.03, 13.11], [0.0, 0.0, 14.73], [-8.81, 1.02, 16.35], [0.0, 2.03, 16.9], [-8.79, 1.04, 18.62], [-0.02, 2.04, 19.15], [-10.47, 6.07, 20.77], [-8.86, 1.06, 22.14], [-10.47, 2.09, 23.05], [-10.57, 4.07, 6.5], [-1.76, 5.09, 7.09], [-1.75, 3.06, 8.69], [-10.57, 4.07, 10.32], [-1.76, 5.09, 10.86], [0.0, 4.07, 12.55], [-1.76, 5.09, 13.11], [-1.76, 3.05, 14.73], [0.0, 4.07, 16.35], [-1.76, 5.09, 16.9], [-10.56, 4.07, 18.57], [-1.76, 5.08, 19.17], [-1.74, 3.18, 20.71], [-10.56, 4.09, 22.33], [-1.71, 5.0, 23.05], [-6.91, 3.97, 43.91], [-8.93, 5.0, 43.65], [-7.24, 1.79, 43.53], [-4.72, 3.19, 43.26], [-5.28, 1.17, 42.6], [-10.53, 4.06, 42.57], [-6.49, 5.29, 42.09], [-3.49, 0.18, 41.74], [-8.57, 0.71, 41.85], [-1.61, 3.02, 41.46], [-0.19, 5.78, 41.38], [-3.78, 4.06, 41.32], [-9.1, 3.13, 41.26], [-5.99, 2.1, 40.83], [-7.16, 3.98, 40.23], [-1.84, 1.01, 40.43], [-8.28, 5.83, 39.71], [-5.2, 4.75, 39.36], [-0.06, 4.07, 39.27], [-3.4, 2.08, 39.11], [-2.1, 5.23, 39.04], [-5.48, 0.98, 38.84], [-0.34, 1.73, 38.8], [-7.73, 2.78, 38.48], [-8.93, 0.93, 37.89], [-3.64, 3.98, 37.89], [-10.12, 5.19, 37.29], [-6.96, 0.14, 36.97], [-1.75, 0.86, 36.89], [-5.22, 2.82, 36.71], [-3.86, 5.86, 36.62], [-7.31, 3.9, 36.45], [-2.11, 3.19, 36.38], [-9.53, 2.12, 36.06], [-0.15, 3.98, 35.46], [-5.43, 0.93, 35.46], [-1.33, 5.84, 34.87], [-8.75, 4.77, 34.55], [-3.55, 4.06, 34.47], [-7.01, 2.11, 34.29], [-5.65, 5.15, 34.21], [-9.12, 1.01, 34.03], [-3.9, 1.72, 33.95], [-0.74, 2.78, 33.63], [-1.94, 0.93, 33.04], [-7.22, 3.98, 33.04], [-3.13, 5.19, 32.44], [-10.55, 0.14, 32.12], [-5.33, 0.86, 32.04], [-8.8, 2.82, 31.86], [-7.44, 5.86, 31.77], [-0.32, 3.9, 31.6], [-5.69, 3.19, 31.53], [-2.55, 2.12, 31.21], [-3.73, 3.98, 30.61], [-9.01, 0.93, 30.61], [-4.96, 5.76, 30.02], [-1.8, 4.81, 29.63], [-7.18, 4.05, 29.64], [-10.55, 2.22, 29.47], [-9.24, 5.18, 29.34], [-2.01, 1.07, 29.14], [-7.46, 1.72, 29.21], [-4.32, 2.71, 28.86], [-5.54, 0.96, 28.36], [-0.25, 4.07, 28.04], [-6.74, 5.28, 27.57], [-3.71, 0.19, 26.93], [-8.86, 0.94, 27.18], [-1.83, 2.77, 27.14], [-0.53, 0.02, 27.08], [-3.99, 3.85, 26.81], [-9.22, 3.15, 26.72], [-6.34, 2.27, 26.63], [-7.4, 4.09, 25.88], [-1.97, 1.11, 25.73], [-8.16, 6.0, 25.07], [-5.39, 4.64, 25.0], [-3.7, 2.31, 25.06], [-5.5, 0.81, 25.06]], "largest_force_eV_per_A": 0.038}, "run_times": ["structure search with the learned potential PET-MAD and D3 (170 atoms): 318 s on 16 vCPUs (AMD EPYC).", "r²SCAN+rVV10 potentials and edges of a bulk crystal in our DFT code, 2 runs (5 to 20 atoms): 5 to 8 s each on 16 vCPUs (AMD EPYC).", "HSE06 band edges of a bulk crystal in our DFT code (5 atoms): 5 s on 16 vCPUs (AMD EPYC).", "HSE06 band edges of a bulk crystal in our DFT code (20 atoms): 29 s on 60 vCPUs (AMD EPYC).", "r²SCAN+rVV10 relaxation of a slab in our DFT code, 3 runs (80 to 170 atoms): 66 to 312 s each on 16 vCPUs (AMD EPYC).", "r²SCAN+rVV10 single point of a slab in our DFT code, 3 runs (80 to 170 atoms): 38 to 137 s each on 16 vCPUs (AMD EPYC, Intel Xeon)."]}